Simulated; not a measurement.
{"series": "Diffusion of Cl in place of Ni, with one Ni vacancy, along grain boundaries of NiAl (CsCl type)", "what_changes": "the boundary", "about": "These values are gathered from the members' own records, and the series may have further members that aren't given here. A pair of members is compared in the methods that have both. The methods disagree on it if two put it in opposite orders, each by more than any stated margin, and it's otherwise too close to tell if one is within that margin. Signs are counted likewise. A percentage is null where the mean size is within the margin. Agreement between methods doesn't show that they're right.", "quantities": [{"quantity": "migration barrier in the easiest direction, in eV", "methods_and_checks": ["r²SCAN forms and saddles in the DFT code, from a learned potential's search, with the other methods as single points on those structures, scaled to their own lattices. They're at 0 K, with one defect in a small periodic cell. Each migration barrier counts from the lowest state in its own cell, so a boundary that binds the mover can have a higher one than the crystal and still carry more. A migration barrier leaves out the cost of forming the defect. Antisites weren't sought beside a guest, while one of the host's own defects stands for any small group that was found with that atom less or more. Too few measurements could be compared to pass or fail our migration barriers in conducting compounds. The mean error of r²SCAN was 1.56 eV for 3 loosely measured activation energies of guests in films of TiN (205% of their size, with all of ours too high). Such measurements disagree widely, and a film may have open gaps between its grains."], "members": [{"member": "Σ3 (112)[1-10] symmetric tilt boundary", "note": "For Cl in place of Ni, with one Ni vacancy, at the boundary: in this narrow cell it can travel through its periodic image, by a closed row of displaced atoms or by leaving a part of itself behind, which is no lone defect's route. Such forms, and the hops whose proposed paths do so, were set aside. ", "r²SCAN": 2.87, "PBEsol": 2.98, "RPBE": 2.66}, {"member": "Σ3 (111)[1-10] symmetric tilt boundary", "note": "At the boundary a lone Ni vacancy's lowest route passes through antisites in r²SCAN. Those weren't sought systematically beside the guest, so the guest's barrier may be too high, and its values don't compare with that vacancy's.", "r²SCAN": 2.63, "PBEsol": 2.57, "RPBE": 2.43}, {"member": "Σ7 (321)[-111] symmetric tilt boundary", "note": "For Cl in place of Ni, with one Ni vacancy, at the boundary: its route along [-111] passes a form with an atom on another element's site, and such routes weren't sought systematically.", "r²SCAN": 2.07, "PBEsol": 1.92, "RPBE": 1.89}, {"member": "Σ5 (210)[001] symmetric tilt boundary", "note": "At the boundary a lone Ni vacancy's lowest route passes through antisites in r²SCAN. Those weren't sought systematically beside the guest, so the guest's barrier may be too high, and its values don't compare with that vacancy's.", "r²SCAN": 1.63, "PBEsol": 1.51, "RPBE": 1.47}, {"member": "Σ9 (221)[1-10] symmetric tilt boundary", "note": "At the boundary its lowest form is Al on Ni and an empty site of Ni, which in r²SCAN is 1.16 eV under the lowest listed one with no antisite. For Cl in place of Ni, with one Ni vacancy, at the boundary: its lowest form has an atom on another element's site, and might come apart. Such forms weren't sought systematically, so other cells may have one that was missed. In r²SCAN, at the relaxations' settings, it lies 0.22 eV under the lowest relaxed form with none, from which its barriers would be that much lower. The relaxed hops of its routes don't pass that form, so its barriers assume equilibrium between the forms, and leaving it may take more. For Cl in place of Ni, with one Ni vacancy, at the boundary: its route along [1-10] passes a form with an atom on another element's site, and such routes weren't sought systematically. At the boundary a lone Ni vacancy's lowest route passes through antisites in r²SCAN. Those weren't sought systematically beside the guest, so the guest's barrier may be too high, and its values don't compare with that vacancy's.", "r²SCAN": 2.58, "PBEsol": 2.33, "RPBE": 2.2}, {"member": "Σ5 (310)[001] symmetric tilt boundary", "note": "For Cl in place of Ni, with one Ni vacancy, at the boundary: in this narrow cell it can travel through its periodic image, by a closed row of displaced atoms or by leaving a part of itself behind, which is no lone defect's route. Such forms, and the hops whose proposed paths do so, were set aside. At the boundary a lone Ni vacancy's lowest route passes through antisites in r²SCAN. Those weren't sought systematically beside the guest, so the guest's barrier may be too high, and its values don't compare with that vacancy's.", "r²SCAN": 1.73, "PBEsol": 1.63, "RPBE": 1.57}], "agreement": {"margin": 0.05, "all methods": {"on_each_member's_sign": {"agree": 6, "disagree": 0}, "on_each_pair's_order": {"agree": 14, "disagree": 0, "too_close_to_tell": 1}}, "PBEsol against r²SCAN": {"on_each_member's_sign": {"agree": 6, "disagree": 0}, "on_each_pair's_order": {"agree": 14, "disagree": 0, "too_close_to_tell": 1}, "mean_difference": -0.095, "mean_absolute_difference_as_percent_of_the_mean_size": 5.8, "mean_absolute_difference_in_changes_between_members_as_percent_of_their_mean_size": 22.2}, "RPBE against r²SCAN": {"on_each_member's_sign": {"agree": 6, "disagree": 0}, "on_each_pair's_order": {"agree": 14, "disagree": 0, "too_close_to_tell": 1}, "mean_difference": -0.215, "mean_absolute_difference_as_percent_of_the_mean_size": 9.5, "mean_absolute_difference_in_changes_between_members_as_percent_of_their_mean_size": 13.5}}}, {"quantity": "segregation energy of the lowest state, in eV (negative where it's bound)", "methods_and_checks": ["r²SCAN forms and saddles in the DFT code, from a learned potential's search, with the other methods as single points on those structures, scaled to their own lattices. They're at 0 K, with one defect in a small periodic cell. Each migration barrier counts from the lowest state in its own cell, so a boundary that binds the mover can have a higher one than the crystal and still carry more. A migration barrier leaves out the cost of forming the defect. Antisites weren't sought beside a guest, while one of the host's own defects stands for any small group that was found with that atom less or more. Too few measurements could be compared to pass or fail our migration barriers in conducting compounds. The mean error of r²SCAN was 1.56 eV for 3 loosely measured activation energies of guests in films of TiN (205% of their size, with all of ours too high). Such measurements disagree widely, and a film may have open gaps between its grains. "], "members": [{"member": "Σ3 (112)[1-10] symmetric tilt boundary", "note": "For Cl in place of Ni, with one Ni vacancy, at the boundary: in this narrow cell it can travel through its periodic image, by a closed row of displaced atoms or by leaving a part of itself behind, which is no lone defect's route. Such forms, and the hops whose proposed paths do so, were set aside. ", "r²SCAN": -1.16, "PBEsol": -1.14, "RPBE": -1.06}, {"member": "Σ3 (111)[1-10] symmetric tilt boundary", "note": "At the boundary a lone Ni vacancy's lowest route passes through antisites in r²SCAN. Those weren't sought systematically beside the guest, so the guest's barrier may be too high, and its values don't compare with that vacancy's.", "r²SCAN": -2.4, "PBEsol": -2.18, "RPBE": -2.12}, {"member": "Σ7 (321)[-111] symmetric tilt boundary", "note": "For Cl in place of Ni, with one Ni vacancy, at the boundary: its route along [-111] passes a form with an atom on another element's site, and such routes weren't sought systematically.", "r²SCAN": -1.91, "PBEsol": -1.62, "RPBE": -1.6}, {"member": "Σ5 (210)[001] symmetric tilt boundary", "note": "At the boundary a lone Ni vacancy's lowest route passes through antisites in r²SCAN. Those weren't sought systematically beside the guest, so the guest's barrier may be too high, and its values don't compare with that vacancy's.", "r²SCAN": -1.79, "PBEsol": -1.65, "RPBE": -1.52}, {"member": "Σ9 (221)[1-10] symmetric tilt boundary", "note": "At the boundary its lowest form is Al on Ni and an empty site of Ni, which in r²SCAN is 1.16 eV under the lowest listed one with no antisite. For Cl in place of Ni, with one Ni vacancy, at the boundary: its lowest form has an atom on another element's site, and might come apart. Such forms weren't sought systematically, so other cells may have one that was missed. In r²SCAN, at the relaxations' settings, it lies 0.22 eV under the lowest relaxed form with none, from which its barriers would be that much lower. The relaxed hops of its routes don't pass that form, so its barriers assume equilibrium between the forms, and leaving it may take more. For Cl in place of Ni, with one Ni vacancy, at the boundary: its route along [1-10] passes a form with an atom on another element's site, and such routes weren't sought systematically. At the boundary a lone Ni vacancy's lowest route passes through antisites in r²SCAN. Those weren't sought systematically beside the guest, so the guest's barrier may be too high, and its values don't compare with that vacancy's.", "r²SCAN": -1.59, "PBEsol": -1.4, "RPBE": -1.36}, {"member": "Σ5 (310)[001] symmetric tilt boundary", "note": "For Cl in place of Ni, with one Ni vacancy, at the boundary: in this narrow cell it can travel through its periodic image, by a closed row of displaced atoms or by leaving a part of itself behind, which is no lone defect's route. Such forms, and the hops whose proposed paths do so, were set aside. At the boundary a lone Ni vacancy's lowest route passes through antisites in r²SCAN. Those weren't sought systematically beside the guest, so the guest's barrier may be too high, and its values don't compare with that vacancy's.", "r²SCAN": -2.27, "PBEsol": -2.13, "RPBE": -1.95}], "agreement": {"margin": 0.05, "all methods": {"on_each_member's_sign": {"agree": 6, "disagree": 0}, "on_each_pair's_order": {"agree": 13, "disagree": 0, "too_close_to_tell": 2}}, "PBEsol against r²SCAN": {"on_each_member's_sign": {"agree": 6, "disagree": 0}, "on_each_pair's_order": {"agree": 13, "disagree": 0, "too_close_to_tell": 2}, "mean_difference": 0.167, "mean_absolute_difference_as_percent_of_the_mean_size": 9.0, "mean_absolute_difference_in_changes_between_members_as_percent_of_their_mean_size": 19.6}, "RPBE against r²SCAN": {"on_each_member's_sign": {"agree": 6, "disagree": 0}, "on_each_pair's_order": {"agree": 15, "disagree": 0}, "mean_difference": 0.252, "mean_absolute_difference_as_percent_of_the_mean_size": 13.6, "mean_absolute_difference_in_changes_between_members_as_percent_of_their_mean_size": 16.1}}}, {"quantity": "migration barrier in the easiest direction less the perfect crystal's, in eV", "methods_and_checks": ["r²SCAN forms and saddles in the DFT code, from a learned potential's search, with the other methods as single points on those structures, scaled to their own lattices. They're at 0 K, with one defect in a small periodic cell. Each migration barrier counts from the lowest state in its own cell, so a boundary that binds the mover can have a higher one than the crystal and still carry more. A migration barrier leaves out the cost of forming the defect. Antisites weren't sought beside a guest, while one of the host's own defects stands for any small group that was found with that atom less or more. Too few measurements could be compared to pass or fail our migration barriers in conducting compounds. The mean error of r²SCAN was 1.56 eV for 3 loosely measured activation energies of guests in films of TiN (205% of their size, with all of ours too high). Such measurements disagree widely, and a film may have open gaps between its grains."], "members": [{"member": "Σ3 (112)[1-10] symmetric tilt boundary", "note": "For Cl in place of Ni, with one Ni vacancy, at the boundary: in this narrow cell it can travel through its periodic image, by a closed row of displaced atoms or by leaving a part of itself behind, which is no lone defect's route. Such forms, and the hops whose proposed paths do so, were set aside. ", "r²SCAN": -0.16, "PBEsol": 0.19, "RPBE": 0.08}, {"member": "Σ3 (111)[1-10] symmetric tilt boundary", "note": "At the boundary a lone Ni vacancy's lowest route passes through antisites in r²SCAN. Those weren't sought systematically beside the guest, so the guest's barrier may be too high, and its values don't compare with that vacancy's.", "r²SCAN": -0.4, "PBEsol": -0.23, "RPBE": -0.15}, {"member": "Σ7 (321)[-111] symmetric tilt boundary", "note": "For Cl in place of Ni, with one Ni vacancy, at the boundary: its route along [-111] passes a form with an atom on another element's site, and such routes weren't sought systematically.", "r²SCAN": -0.96, "PBEsol": -0.87, "RPBE": -0.69}, {"member": "Σ5 (210)[001] symmetric tilt boundary", "note": "At the boundary a lone Ni vacancy's lowest route passes through antisites in r²SCAN. Those weren't sought systematically beside the guest, so the guest's barrier may be too high, and its values don't compare with that vacancy's.", "r²SCAN": -1.4, "PBEsol": -1.28, "RPBE": -1.11}, {"member": "Σ9 (221)[1-10] symmetric tilt boundary", "note": "At the boundary its lowest form is Al on Ni and an empty site of Ni, which in r²SCAN is 1.16 eV under the lowest listed one with no antisite. For Cl in place of Ni, with one Ni vacancy, at the boundary: its lowest form has an atom on another element's site, and might come apart. Such forms weren't sought systematically, so other cells may have one that was missed. In r²SCAN, at the relaxations' settings, it lies 0.22 eV under the lowest relaxed form with none, from which its barriers would be that much lower. The relaxed hops of its routes don't pass that form, so its barriers assume equilibrium between the forms, and leaving it may take more. For Cl in place of Ni, with one Ni vacancy, at the boundary: its route along [1-10] passes a form with an atom on another element's site, and such routes weren't sought systematically. At the boundary a lone Ni vacancy's lowest route passes through antisites in r²SCAN. Those weren't sought systematically beside the guest, so the guest's barrier may be too high, and its values don't compare with that vacancy's.", "r²SCAN": -0.45, "PBEsol": -0.46, "RPBE": -0.39}, {"member": "Σ5 (310)[001] symmetric tilt boundary", "note": "For Cl in place of Ni, with one Ni vacancy, at the boundary: in this narrow cell it can travel through its periodic image, by a closed row of displaced atoms or by leaving a part of itself behind, which is no lone defect's route. Such forms, and the hops whose proposed paths do so, were set aside. At the boundary a lone Ni vacancy's lowest route passes through antisites in r²SCAN. Those weren't sought systematically beside the guest, so the guest's barrier may be too high, and its values don't compare with that vacancy's.", "r²SCAN": -1.29, "PBEsol": -1.16, "RPBE": -1.01}], "agreement": {"margin": 0.05, "all methods": {"on_each_member's_sign": {"agree": 5, "disagree": 1}, "on_each_pair's_order": {"agree": 14, "disagree": 0, "too_close_to_tell": 1}}, "PBEsol against r²SCAN": {"on_each_member's_sign": {"agree": 5, "disagree": 1}, "on_each_pair's_order": {"agree": 14, "disagree": 0, "too_close_to_tell": 1}, "mean_difference": 0.142, "mean_absolute_difference_as_percent_of_the_mean_size": 18.7, "mean_absolute_difference_in_changes_between_members_as_percent_of_their_mean_size": 21.9}, "RPBE against r²SCAN": {"on_each_member's_sign": {"agree": 5, "disagree": 1}, "on_each_pair's_order": {"agree": 14, "disagree": 0, "too_close_to_tell": 1}, "mean_difference": 0.232, "mean_absolute_difference_as_percent_of_the_mean_size": 29.8, "mean_absolute_difference_in_changes_between_members_as_percent_of_their_mean_size": 13.8}}}, {"quantity": "activation energy of that mover's dilute flux in the easiest direction less the perfect crystal's, in eV (with the segregation energy counted)", "methods_and_checks": ["r²SCAN forms and saddles in the DFT code, from a learned potential's search, with the other methods as single points on those structures, scaled to their own lattices. They're at 0 K, with one defect in a small periodic cell. Each migration barrier counts from the lowest state in its own cell, so a boundary that binds the mover can have a higher one than the crystal and still carry more. A migration barrier leaves out the cost of forming the defect. Antisites weren't sought beside a guest, while one of the host's own defects stands for any small group that was found with that atom less or more. Too few measurements could be compared to pass or fail our migration barriers in conducting compounds. The mean error of r²SCAN was 1.56 eV for 3 loosely measured activation energies of guests in films of TiN (205% of their size, with all of ours too high). Such measurements disagree widely, and a film may have open gaps between its grains. "], "members": [{"member": "Σ3 (112)[1-10] symmetric tilt boundary", "note": "For Cl in place of Ni, with one Ni vacancy, at the boundary: in this narrow cell it can travel through its periodic image, by a closed row of displaced atoms or by leaving a part of itself behind, which is no lone defect's route. Such forms, and the hops whose proposed paths do so, were set aside. ", "r²SCAN": -1.31, "PBEsol": -0.96, "RPBE": -0.98}, {"member": "Σ3 (111)[1-10] symmetric tilt boundary", "note": "At the boundary a lone Ni vacancy's lowest route passes through antisites in r²SCAN. Those weren't sought systematically beside the guest, so the guest's barrier may be too high, and its values don't compare with that vacancy's.", "r²SCAN": -2.81, "PBEsol": -2.41, "RPBE": -2.27}, {"member": "Σ7 (321)[-111] symmetric tilt boundary", "note": "For Cl in place of Ni, with one Ni vacancy, at the boundary: its route along [-111] passes a form with an atom on another element's site, and such routes weren't sought systematically.", "r²SCAN": -2.87, "PBEsol": -2.49, "RPBE": -2.29}, {"member": "Σ5 (210)[001] symmetric tilt boundary", "note": "At the boundary a lone Ni vacancy's lowest route passes through antisites in r²SCAN. Those weren't sought systematically beside the guest, so the guest's barrier may be too high, and its values don't compare with that vacancy's.", "r²SCAN": -3.19, "PBEsol": -2.93, "RPBE": -2.64}, {"member": "Σ9 (221)[1-10] symmetric tilt boundary", "note": "At the boundary its lowest form is Al on Ni and an empty site of Ni, which in r²SCAN is 1.16 eV under the lowest listed one with no antisite. For Cl in place of Ni, with one Ni vacancy, at the boundary: its lowest form has an atom on another element's site, and might come apart. Such forms weren't sought systematically, so other cells may have one that was missed. In r²SCAN, at the relaxations' settings, it lies 0.22 eV under the lowest relaxed form with none, from which its barriers would be that much lower. The relaxed hops of its routes don't pass that form, so its barriers assume equilibrium between the forms, and leaving it may take more. For Cl in place of Ni, with one Ni vacancy, at the boundary: its route along [1-10] passes a form with an atom on another element's site, and such routes weren't sought systematically. At the boundary a lone Ni vacancy's lowest route passes through antisites in r²SCAN. Those weren't sought systematically beside the guest, so the guest's barrier may be too high, and its values don't compare with that vacancy's.", "r²SCAN": -2.04, "PBEsol": -1.87, "RPBE": -1.74}, {"member": "Σ5 (310)[001] symmetric tilt boundary", "note": "For Cl in place of Ni, with one Ni vacancy, at the boundary: in this narrow cell it can travel through its periodic image, by a closed row of displaced atoms or by leaving a part of itself behind, which is no lone defect's route. Such forms, and the hops whose proposed paths do so, were set aside. At the boundary a lone Ni vacancy's lowest route passes through antisites in r²SCAN. Those weren't sought systematically beside the guest, so the guest's barrier may be too high, and its values don't compare with that vacancy's.", "r²SCAN": -3.56, "PBEsol": -3.28, "RPBE": -2.96}], "agreement": {"margin": 0.05, "all methods": {"on_each_member's_sign": {"agree": 6, "disagree": 0}, "on_each_pair's_order": {"agree": 14, "disagree": 0, "too_close_to_tell": 1}}, "PBEsol against r²SCAN": {"on_each_member's_sign": {"agree": 6, "disagree": 0}, "on_each_pair's_order": {"agree": 15, "disagree": 0}, "mean_difference": 0.307, "mean_absolute_difference_as_percent_of_the_mean_size": 11.7, "mean_absolute_difference_in_changes_between_members_as_percent_of_their_mean_size": 10.7}, "RPBE against r²SCAN": {"on_each_member's_sign": {"agree": 6, "disagree": 0}, "on_each_pair's_order": {"agree": 14, "disagree": 0, "too_close_to_tell": 1}, "mean_difference": 0.483, "mean_absolute_difference_as_percent_of_the_mean_size": 18.4, "mean_absolute_difference_in_changes_between_members_as_percent_of_their_mean_size": 15.3}}}]}